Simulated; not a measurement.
{"title": "Diffusion of Br through Mo₃Si, as an interstitial", "series": ["Br in silicides, between the sites", "Light impurities in Mo₃Si, between the sites"], "method": "Plane-wave PAW DFT in VASP 6.6.1, in a neutral periodic cell of the ideal crystal, of fixed size, with no spin–orbit coupling. The supercells have no spin, though PBEsol tested the guest's main structures for a moment. The learned potentials PET-MAD-S 1.6 and PET-OMat-S 1.0 proposed structures and shaped the optimiser's steps, and give none of the values. r²SCAN relaxed them with quicker settings: a coarse 2×2×2 k-mesh, a smearing of 0.2 eV, a cutoff of 400 eV, and softer PAW datasets, some with fewer semicore shells. Those also gave the guest's force constants, by central differences with the host held still. Its final energies are single points at 500 eV, with the recommended or harder datasets, on a 4×4×4 mesh in the coarse mesh's density (Harris's energy), extrapolated from a smearing of 0.1 eV to none. For those each structure was given any symmetry that it had within 0.1 Å, and stretched to those datasets' lattice, which was relaxed at 800 eV. r²SCAN+rVV10, PBEsol and RPBE gave single points at those structures on the coarse mesh, stretched to each one's own lattice (for r²SCAN+rVV10 only to first order, by the pressure), and take r²SCAN's correction for the mesh and its force constants. Each relaxed its own gases and elements.", "search": "Between them the potentials found 17 forms and tried 109 paths. r²SCAN's runs on those that could matter numbered 15 for single points, 2 for relaxations and 2 for searches for saddles. Each new saddle that converged was followed down to its ends. Twenty random cases were searched again, harder and from another seed but with the same potentials. They gave no path that was over 0.02 eV (1%) lower. The guest may push out a host atom that stays near, but the crystal has no other defect. In a real film, grain boundaries are often much faster than the lattice.", "definitions": "A migration barrier is the highest saddle of the lowest path found on which the guest can travel without end in those directions, over its lowest form. Directions are on the conventional cell's three axes. The diffusivity is a lone interstitial's, from harmonic transition-state theory for each hop found, summed over the crystal's network of them. It counts only the guest's own vibrations, and leaves out the host's, tunnelling, recrossing, expansion, melting and changes of phase. The theory fails where a barrier is under a few kT, and an error of 0.1 eV is 0.75 decades at 400 °C. The activation energy and D₀ are those of the tangent to ln D against 1/kT. The permeability is the interstitials' steady flux times a film's thickness, with 1 bar of each named gas on one side and no guest on the other. It assumes a dilute solution, surfaces in equilibrium with the gases, and that no compound of the guest forms, so under a reactive gas it's only a coefficient, to be scaled down to the guest's real activity. A relaxation volume is the defect's swelling of the crystal at a fixed shape: the rise in the cell's pressure times its volume, over the bulk modulus for an even scaling of the perfect crystal. A free crystal's can differ much where the crystal is anisotropic or its atoms shift under pressure, and a small one even in sign. The strain energy is roughly what the even swelling would release, and hasn't been taken off.", "known_errors": "We found no sound measurement for this sort of guest and host, so these values are unchecked. In tests, a still finer mesh moved barriers by up to 0.04 eV (3%) in eight cases, harder datasets at 600 eV by up to 0.01 eV (1%) in six, and a self-consistent density by as much in five. The fine mesh's own correction can be 0.2 eV (about 10%), so the path that the coarse one chose may not be quite the lowest. The cell's size wasn't tested. Relaxation volumes come from the coarse mesh, and were up to 12% off for five interstitials, and probably about 20% for copper's vacancy, though one doubtful test gave 50%. A hop that seemed to lie well under the highest had only one single point, which can miss its top.", "doubts": ["Some of these results are doubtful; see the notes after them."], "host": {"name": "Mo₃Si", "structure": "Cr₃Si type (A15)", "space_group": "Pm-3n (223)", "r²SCAN lattice constants, Å": [4.89, 4.89, 4.89], "r²SCAN bulk modulus, under a uniform stretch with no relaxation, GPa": 265, "supercell": "128 sites, about 14 Å or more from their images", "formation energy, eV per atom": {"r²SCAN": -0.33, "r²SCAN+rVV10": -0.34, "PBEsol": -0.37, "RPBE": -0.31}, "r²SCAN mean Bader charges, e": {"Mo": 0.2, "Si": -0.61}}, "traps": "In r²SCAN, the Mo vacancy binds this guest by 7.27 eV. In r²SCAN, the Si vacancy binds this guest by 8.21 eV. With vacancies in equilibrium, r²SCAN has at most about 10^-38 of the guests as interstitials at 400 °C. So a measured diffusivity would be that much lower, unless the guest moves faster with vacancies, which wasn't calculated. Such traps lower the effective diffusivity, but not the steady permeation by interstitials.", "values": {"migration barrier in all three dimensions, eV": {"static": {"r²SCAN": 0.14, "r²SCAN+rVV10": 0.13, "PBEsol": 0.11, "RPBE": 0.11}, "with zero-point energies": {"r²SCAN": 0.13, "r²SCAN+rVV10": 0.12, "PBEsol": 0.1, "RPBE": 0.1}}, "agreement": "r²SCAN, r²SCAN+rVV10, PBEsol and RPBE put the lowest static barrier from 0.11 to 0.14 eV, a spread of 21% of r²SCAN's value.", "diffusivity": {"log₁₀ D, with D in m²/s": {"100 °C": {"r²SCAN": -8.7, "r²SCAN+rVV10": -8.6, "PBEsol": -8.3, "RPBE": -8.3}, "400 °C": {"r²SCAN": -7.9, "r²SCAN+rVV10": -7.9, "PBEsol": -7.7, "RPBE": -7.7}, "800 °C": {"r²SCAN": -7.6, "r²SCAN+rVV10": -7.6, "PBEsol": -7.4, "RPBE": -7.5}}, "activation energy at 400 °C, eV": {"r²SCAN": 0.12, "r²SCAN+rVV10": 0.12, "PBEsol": 0.09, "RPBE": 0.1}, "log₁₀ D₀ at 400 °C, with D₀ in m²/s": {"r²SCAN": -7.0, "r²SCAN+rVV10": -7.0, "PBEsol": -7.0, "RPBE": -7.0}}, "log₁₀ of the permeability, in atoms m⁻¹ s⁻¹": {"under Br₂": {"100 °C": {"r²SCAN": -121.4, "r²SCAN+rVV10": -119.9, "PBEsol": -112.6, "RPBE": -116.9}, "400 °C": {"r²SCAN": -59.7, "r²SCAN+rVV10": -58.9, "PBEsol": -54.8, "RPBE": -57.2}, "800 °C": {"r²SCAN": -31.1, "r²SCAN+rVV10": -30.6, "PBEsol": -28.0, "RPBE": -29.5}}, "under HBr and H₂": {"100 °C": {"r²SCAN": -129.1, "r²SCAN+rVV10": -127.5, "PBEsol": -120.1, "RPBE": -123.7}, "400 °C": {"r²SCAN": -64.2, "r²SCAN+rVV10": -63.3, "PBEsol": -59.2, "RPBE": -61.2}, "800 °C": {"r²SCAN": -34.0, "r²SCAN+rVV10": -33.5, "PBEsol": -30.9, "RPBE": -32.2}}}}, "the lowest form, in r²SCAN": {"form": "The guest lies 1.4 Å from the nearest site, which is one of Si. Site with no atom of its own within 0.7 Å: Si (1.4 Å from the guest). An atom of Si (2.1 Å from the guest) lies off the sites, or shares one.", "guest's nearest atoms' distances, Å": {"Si": [2.14], "Mo": [2.33, 2.33, 2.33]}, "guest's Bader charge, e": -0.95, "guest's Bader volume, Å³": 15.6, "quanta of the guest's vibrations, meV": [32, 32, 34], "relaxation volume, Å³": 26.3, "strain energy of the fixed cell, eV": 0.31, "atoms around the guest (x y z from it, Å)": "Si -1.23 -1.23 1.23; Mo 0.45 -1.02 -2.04; Mo 2.04 0.45 1.02; Mo -1.02 2.04 -0.45; Mo 1.70 -2.05 0.83; Mo -2.05 -0.83 -1.70; Mo -0.83 1.70 2.05; Si 1.70 1.70 -1.70; Mo -0.80 1.63 -2.87; Mo 1.63 2.87 0.80; Mo 2.87 -0.80 -1.63; Mo -0.83 -3.31 -0.45; Mo 0.45 -0.83 3.31; Mo -3.31 0.45 0.83"}, "the highest saddle for travel in all three dimensions, in r²SCAN": {"on a hop in which": "the guest moves 1.44 Å", "form": "The guest lies 1.73 Å from the nearest site, which is one of Mo.", "guest's nearest atoms' distances, Å": {"Mo": [2.3, 2.3, 2.3], "Si": [2.49, 2.49]}, "guest's Bader charge, e": -0.83, "guest's Bader volume, Å³": 15.4, "quanta of the guest's vibrations across the path, meV": [37, 37], "relaxation volume, Å³": 26.2, "strain energy of the fixed cell, eV": 0.3, "atoms around the guest (x y z from it, Å)": "Mo 0.00 -1.62 -1.62; Mo 1.62 0.00 1.62; Mo -1.62 1.62 0.00; Si -1.44 -1.44 1.44; Si 1.44 1.44 -1.44; Mo 1.22 -2.46 1.21; Mo -2.46 -1.21 -1.22; Mo -1.21 1.22 2.46; Mo -1.22 1.21 -2.46; Mo 1.21 2.46 1.22; Mo 2.46 -1.22 -1.21"}, "path": {"about": "These hops can be repeated without end, with any steps between forms that differ by under 0.35 Å, which are taken to have no barrier and aren't listed. Energies here are r²SCAN's with the quicker settings, which can be 0.1 eV or more off, over form A, which is the lowest. A form with no energy wasn't fully relaxed in DFT, and its shape may be a learned potential's.", "forms": {"A": {"energy, eV": 0.0, "form": "The guest lies 1.4 Å from the nearest site, which is one of Si. Site with no atom of its own within 0.7 Å: Si (1.4 Å from the guest). An atom of Si (2.1 Å from the guest) lies off the sites, or shares one.", "guest's nearest atoms' distances, Å": {"Si": [2.14], "Mo": [2.33, 2.33, 2.33]}}}, "hops": [{"from": "A", "to": "A", "in which": "the guest moves 1.44 Å", "top, eV": 0.13}, {"from": "A", "to": "A", "in which": "the guest moves 1.62 Å", "top, eV": 0.07}]}, "notes_on_the_results": {"doubts": ["The fixed cell holds 0.31 eV of strain with the lowest interstitial, and in a larger one its energy would probably be lower by half of that or more.", "The fixed cell holds 0.30 eV of strain with the highest saddle, and in a larger one its energy would probably be lower by half of that or more."]}, "run_times": ["a perfect crystal, relaxed in r²SCAN in VASP, 4 runs (1 to 8 atoms): 74 to 553 s each on 32 vCPUs (AMD EPYC, Intel Xeon).", "a perfect crystal, relaxed in PBEsol in VASP, 3 runs (1 to 8 atoms): 35 to 186 s each on 32 vCPUs (AMD EPYC).", "a perfect crystal, relaxed in RPBE in VASP, 3 runs (1 to 8 atoms): 33 to 226 s each on 32 vCPUs (AMD EPYC, Intel Xeon).", "a perfect crystal, relaxed in r²SCAN+rVV10 in VASP, 3 runs (1 to 8 atoms): 50 to 246 s each on 32 vCPUs (AMD EPYC).", "a reference gas, relaxed in r²SCAN in VASP, with its vibrations, 3 runs (2 atoms): 171 to 225 s each on 16 vCPUs (AMD EPYC).", "a reference gas, relaxed in PBEsol in VASP, with its vibrations, 3 runs (2 atoms): 78 to 195 s each on 16 vCPUs (AMD EPYC).", "a reference gas, relaxed in RPBE in VASP, with its vibrations, 3 runs (2 atoms): 80 to 177 s each on 16 vCPUs (AMD EPYC).", "a reference gas, relaxed in r²SCAN+rVV10 in VASP, with its vibrations, 3 runs (2 atoms): 389 to 766 s each on 16 vCPUs (AMD EPYC).", "single points in r²SCAN and r²SCAN+rVV10 in VASP, with Bader charges by critic2, and r²SCAN's levels on the fine mesh, 4 runs (128 to 129 atoms): 5,673 to 9,549 s each on 32 vCPUs (AMD EPYC).", "a PBEsol single point in VASP, on the coarse mesh, 4 runs (128 to 129 atoms): 1,117 to 1,972 s each on 16 vCPUs (AMD EPYC, Intel Xeon).", "a RPBE single point in VASP, on the coarse mesh, 4 runs (128 to 129 atoms): 1,518 to 2,684 s each on 16 vCPUs (AMD EPYC, Intel Xeon).", "a search for forms and paths with the learned potential PET-MAD-S 1.6, which only proposes structures (129 atoms): 1,798 s on 8 vCPUs (AMD EPYC).", "a search for forms and paths with the learned potential PET-OMat-S 1.0, which only proposes structures (129 atoms): 768 s on 8 vCPUs (AMD EPYC).", "the choice of the next runs, with any further paths from the learned potential PET-MAD-S 1.6, 6 runs: 2 to 4 s each on 4 vCPUs (AMD EPYC, Intel Xeon).", "a r²SCAN single point in VASP, to screen a proposed structure, 15 runs (129 atoms): 1,072 to 2,237 s each on 16 vCPUs (AMD EPYC, Intel Xeon).", "a r²SCAN relaxation in VASP, with the guest's force constants, 2 runs (129 atoms): 8,244 to 9,742 s each on 32 vCPUs (AMD EPYC, Intel Xeon).", "a r²SCAN search for a saddle in VASP, with the guest's force constants and a descent to its ends, 2 runs (129 atoms): 5,879 to 14,226 s each on 32 vCPUs (AMD EPYC).", "PBEsol single points in VASP, with and without spin, 2 runs (129 atoms): 2,392 to 2,443 s each on 16 vCPUs (Intel Xeon)."]}